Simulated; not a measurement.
{"material": "I4/mmm WSi₂(001) on Cmcm CaSO₄(010)", "family": "metals on semiconductors and insulators", "design": {"substrate": "CaSO4", "film": "WSi2", "fit": 1}, "method": "One abrupt interface between two stoichiometric slabs in vacuum, at 0 K, with the film strained to the substrate. Each crystal was relaxed beforehand in r²SCAN+rVV10 in VASP. The learned potential PET-MAD ranked its faces and endings, and with D3 chose the arrangement, and but for a ferromagnet set the film's thinning and inner displacements and each slab's far face, which DFT holds as they are. r²SCAN+rVV10 in our DFT code (PAW, 480 eV, dipole correction) relaxed up to 6 Å on each side of the interface, and the same atoms of each slab alone, for up to three pairs of endings. The values are those of the pair with the highest work of separation less what its two cuts cost in the potential. Band edges are those of the unstrained bulk crystals in HSE06, plus any spin–orbit shift from r²SCAN in VASP, lined up by the atoms' potentials in each slab's middle, and followed to the interface along any field there.", "check_against_measurements": {"summary": "The barriers were compared with published measurements on 249 pairs, whatever face was measured and with a pair's two barriers related by its measured gap, and were 0.45 eV off for electrons and 0.53 for holes (root mean square), with the largest misses on wide gaps. Their differences between two substrates under one metal beat predicting none, though for electrons only narrowly without the gaps of over 5 eV, but those between two metals on one substrate didn't: they were 0.44 eV off against 0.38, though 70% of those measured at 0.2 eV or more had the right sign. The works were compared with those of 62 pairs, mostly from liquid drops on ceramics or glass and then raised by 28% (the median by which the solid metals' calculated surface energies exceed their liquids' measured surface tensions), and were 0.76 J/m² too high on average, most of all on nitrides, SiC and diamond, and their differences were worse than predicting none (1.04 against 0.54 J/m²). The dipole is unchecked. Where two metals' barriers were calculated to differ by 0.65 eV or more, the measured difference was typically a third of that, so a ranking of metals is the calculation's, and may not hold in real contacts. The 25 electron barriers that were calculated at 0.6 eV or less, with 1.5 eV or more for holes, were 0.5 eV too low on average. About a fifth of the library was added after this comparison: most of its magnets, ordered alloys and semimetals, every crystal of over 24 atoms, and those with Pr, Nd or a noble gas. Eleven electron barriers with those metals, seven of them Cr's, were then 0.77 eV off, or 0.43 without Cr on BN, which was 2.2 eV too low. Three more were stopped unfinished.", "properties": {"electron barrier": {"bar": "missed, with an error in a change of substrate of 0.63 eV, against a bar of 0.40 and 1.31 for predicting no change", "least_change_taken_as_resolved": "0.65 eV"}, "hole barrier": {"bar": "missed, with an error in a change of substrate of 0.80 eV, against a bar of 0.40 and 1.71 for predicting no change", "least_change_taken_as_resolved": "0.8 eV"}}, "failed": {"a barrier's change between two metals on one substrate": "an error of 0.44 eV, against a bar of 0.40 and 0.38 for predicting no change", "work of separation": "an error in a change of 1.04 J/m², against a bar of 0.45 and 0.54 for predicting no change"}}, "known_limit": "Against measurements of liquid metals on crystals with a gap, this method's works of separation did worse than predicting no change. They are those of ideal, clean faces, and can be many times the measured ones, above all on diamond, SiC and nitrides.", "warnings": ["Nothing tests whether the two crystals would react, or whether this interface could be grown. Other faces, endings or oxygen contents can give very different values."], "substrate": {"formula": "CaSO4", "space_group": "Cmcm", "lattice_lengths_A": [6.945, 6.18, 6.971], "face": "(010)", "cells_in_the_ending": 1, "outer_planes_before_relaxing": "O₂, CaS at 0.9 Å, O₂ at 1.2 Å, O₂ at 1.8 Å", "hse06_gap_eV": 8.22, "spin_orbit_coupling_included": false, "bare_ionisation_energy_eV": 8.54, "bare_electron_affinity_eV": 0.33}, "film": {"formula": "WSi2", "space_group": "I4/mmm", "lattice_lengths_A": [3.204, 3.204, 7.795], "face": "(001)", "cells_in_the_ending": 1, "outer_planes_before_relaxing": "Si, W at 1.3 Å, Si at 2.6 Å", "bare_work_function_eV": 4.62}, "fit": "5 cells of WSi₂(001) on 1 of CaSO₄(010), with [2-10] along [100], in 48.4 Å² and 117 atoms; the film is strained by −2.7% and −3.0% in the plane and +1.1% along its normal", "values": {"electron_barrier_eV": 3.07, "hole_barrier_eV": 5.15, "work_of_separation_J_per_m2": 0.42, "shortest_distance_across_A": 1.97, "interface_dipole_eV": 1.22}, "standard_errors": {}, "definitions": {"electron_barrier_eV": "The substrate's conduction edge less the Fermi level.", "hole_barrier_eV": "The Fermi level less the substrate's valence edge.", "work_of_separation_J_per_m2": "The energy to part the interface into two relaxed slabs, with the film still strained.", "shortest_distance_across_A": "The shortest distance between an atom of the substrate and one of the film.", "interface_dipole_eV": "How far joining raises the film's levels against the substrate's, from where a common vacuum level puts them."}, "search": ["the learned potential PET-MAD, with D3's dispersion, relaxed 32 placings, and has a work of separation of 0.54 J/m² for this one", "CaSO₄ ends, before relaxing and in one cell of its face, in O₂, CaS at 0.9 Å, O₂ at 1.2 Å, O₂ at 1.8 Å", "WSi₂ ends, before relaxing and in one cell of its face, in Si, W at 1.3 Å, Si at 2.6 Å"], "other_endings": [], "bonding": "shortest distance across 1.97 Å (Si–O, the film's atom first); contacts within 1.17 times their covalent radii and 0.7 Å of both atoms' shortest: Si–O 4.1 per nm² at 1.97–1.98 Å, W–Ca 2.1 per nm² at 3.58 Å", "structure": {"cell_A": [[6.945, 0.0, 0.0], [0.0, 6.971, 0.0], [0.0, 0.0, 44.8]], "symbols": "O O Ca S O O O O S Ca O O O O Ca S O O O O S Ca O O O O Ca S O O O O S Ca O O O O Ca S O O O O S Ca O O O O Ca S O O O O S Ca O O O O Ca S O O O O S Ca O O Si W Si Si W Si Si W Si Si W Si Si W Si Si W Si Si W Si Si W Si Si W Si Si W Si Si W Si Si W Si Si W Si Si W Si Si W Si", "substrate_atoms": 72, "positions_from_the_learned_potential_A": [[2.24, 1.74, 7.09], [4.7, 1.75, 7.08], [6.94, 1.74, 7.97], [3.47, 1.74, 7.88], [0.01, 4.02, 8.17], [6.95, 6.42, 8.17], [3.48, 2.94, 8.79], [3.48, 0.54, 8.79], [0.0, 5.22, 9.02], [3.47, 5.23, 9.28], [1.19, 5.23, 9.93], [5.75, 5.22, 9.92], [5.76, 1.74, 10.16], [1.19, 1.74, 10.16], [3.47, 1.74, 10.97], [0.0, 1.74, 11.04], [3.47, 4.04, 11.37], [3.47, 6.41, 11.37], [0.0, 2.93, 11.92], [0.0, 0.56, 11.92], [3.47, 5.23, 12.26], [6.94, 5.23, 12.22], [4.66, 5.23, 13.13], [2.28, 5.23, 13.13], [2.28, 1.74, 13.26], [4.66, 1.74, 13.26], [0.0, 1.74, 14.12], [3.47, 1.74, 14.13], [0.0, 4.05, 14.46], [0.0, 6.41, 14.46], [3.47, 2.92, 15.02], [3.47, 0.56, 15.02], [0.0, 5.23, 15.34], [3.47, 5.23, 15.36], [1.19, 5.23, 16.22], [5.76, 5.23, 16.22], [5.76, 1.74, 16.35], [1.19, 1.74, 16.35], [3.47, 1.74, 17.21], [0.0, 1.74, 17.22], [3.47, 4.05, 17.55], [3.47, 6.41, 17.55], [0.0, 2.92, 18.11], [0.0, 0.56, 18.11], [3.47, 5.23, 18.43], [0.0, 5.23, 18.45], [4.66, 5.23, 19.31], [2.28, 5.23, 19.31], [2.28, 1.74, 19.44], [4.66, 1.74, 19.44], [6.94, 1.75, 20.27], [3.47, 1.74, 20.31], [6.9, 4.05, 20.68], [0.05, 6.42, 20.67], [3.47, 2.92, 21.21], [3.48, 0.56, 21.22], [0.0, 5.24, 21.55], [3.48, 5.23, 21.43], [1.2, 5.19, 22.43], [5.76, 5.3, 22.43], [5.74, 1.78, 22.6], [1.2, 1.75, 22.61], [3.47, 1.74, 23.31], [6.94, 1.77, 23.48], [3.77, 4.06, 23.8], [3.17, 6.4, 23.87], [0.02, 2.99, 24.32], [6.91, 0.57, 24.33], [3.48, 5.21, 24.64], [0.02, 5.27, 24.58], [4.69, 5.52, 25.51], [2.29, 4.83, 25.52], [2.11, 4.48, 37.72], [2.8, 6.57, 36.36], [2.11, 4.48, 35.11], [2.8, 6.57, 33.79], [2.1, 4.48, 32.48], [2.79, 6.58, 31.17], [2.11, 4.48, 29.88], [2.8, 6.59, 28.62], [2.19, 4.5, 27.35], [3.5, 1.69, 37.72], [4.19, 3.78, 36.36], [3.49, 1.69, 35.11], [4.19, 3.78, 33.79], [3.49, 1.69, 32.48], [4.19, 3.77, 31.17], [3.49, 1.69, 29.81], [4.19, 3.76, 28.62], [3.5, 1.7, 27.02], [6.28, 3.08, 37.72], [0.02, 5.17, 36.36], [6.27, 3.08, 35.11], [0.02, 5.17, 33.79], [6.27, 3.08, 32.48], [0.02, 5.17, 31.16], [6.29, 3.08, 29.83], [0.02, 5.18, 28.52], [6.24, 3.07, 27.27], [0.72, 0.3, 37.72], [1.41, 2.39, 36.36], [0.72, 0.29, 35.11], [1.41, 2.39, 33.79], [0.72, 0.3, 32.48], [1.41, 2.38, 31.16], [0.7, 0.3, 29.83], [1.41, 2.39, 28.55], [0.75, 0.3, 27.26], [4.89, 5.87, 37.72], [5.58, 0.99, 36.36], [4.88, 5.87, 35.11], [5.58, 0.99, 33.79], [4.88, 5.87, 32.48], [5.57, 1.0, 31.16], [4.88, 5.87, 29.88], [5.58, 0.99, 28.56], [4.8, 5.85, 27.35]], "relaxed_positions_A": [[2.24, 1.74, 7.09], [4.7, 1.75, 7.08], [6.94, 1.74, 7.97], [3.47, 1.74, 7.88], [0.01, 4.02, 8.17], [6.95, 6.42, 8.17], [3.48, 2.94, 8.79], [3.48, 0.54, 8.79], [0.0, 5.22, 9.02], [3.47, 5.23, 9.28], [1.19, 5.23, 9.93], [5.75, 5.22, 9.92], [5.76, 1.74, 10.16], [1.19, 1.74, 10.16], [3.47, 1.74, 10.97], [0.0, 1.74, 11.04], [3.47, 4.04, 11.37], [3.47, 6.41, 11.37], [0.0, 2.93, 11.92], [0.0, 0.56, 11.92], [3.47, 5.23, 12.26], [6.94, 5.23, 12.22], [4.66, 5.23, 13.13], [2.28, 5.23, 13.13], [2.28, 1.74, 13.26], [4.66, 1.74, 13.26], [0.0, 1.74, 14.12], [3.47, 1.74, 14.13], [0.0, 4.05, 14.46], [0.0, 6.41, 14.46], [3.47, 2.92, 15.02], [3.47, 0.56, 15.02], [0.0, 5.23, 15.34], [3.47, 5.23, 15.36], [1.19, 5.23, 16.22], [5.76, 5.23, 16.22], [5.76, 1.74, 16.35], [1.19, 1.74, 16.35], [3.47, 1.74, 17.21], [0.0, 1.74, 17.22], [3.47, 4.05, 17.55], [3.47, 6.41, 17.55], [0.0, 2.92, 18.11], [0.0, 0.56, 18.11], [3.47, 5.23, 18.43], [0.0, 5.23, 18.45], [4.66, 5.23, 19.31], [2.28, 5.23, 19.31], [2.28, 1.74, 19.44], [4.66, 1.74, 19.44], [6.95, 1.74, 20.34], [3.47, 1.74, 20.32], [6.9, 4.05, 20.63], [0.05, 6.41, 20.63], [3.47, 2.92, 21.21], [3.48, 0.56, 21.21], [0.0, 5.23, 21.52], [3.48, 5.23, 21.47], [1.2, 5.18, 22.39], [5.75, 5.29, 22.39], [5.75, 1.78, 22.56], [1.2, 1.71, 22.57], [3.48, 1.73, 23.4], [6.94, 1.74, 23.46], [3.72, 4.05, 23.68], [3.24, 6.39, 23.69], [0.04, 2.95, 24.29], [6.89, 0.54, 24.29], [3.48, 5.22, 24.53], [0.01, 5.23, 24.65], [4.68, 5.48, 25.39], [2.29, 4.95, 25.39], [2.1, 4.52, 37.74], [2.79, 6.61, 36.39], [2.1, 4.52, 35.14], [2.79, 6.61, 33.82], [2.1, 4.52, 32.5], [2.8, 6.62, 31.19], [2.06, 4.55, 29.88], [2.84, 6.62, 28.64], [2.18, 4.55, 27.32], [3.49, 1.73, 37.74], [4.18, 3.82, 36.39], [3.49, 1.73, 35.14], [4.18, 3.82, 33.82], [3.49, 1.73, 32.5], [4.17, 3.81, 31.19], [3.49, 1.73, 29.87], [4.14, 3.81, 28.64], [3.48, 1.73, 26.9], [6.27, 3.12, 37.74], [0.02, 5.21, 36.39], [6.27, 3.12, 35.14], [0.02, 5.21, 33.82], [6.27, 3.12, 32.5], [0.02, 5.22, 31.22], [6.26, 3.14, 29.83], [0.02, 5.22, 28.23], [6.11, 3.07, 27.25], [0.71, 0.34, 37.74], [1.41, 2.43, 36.39], [0.71, 0.33, 35.14], [1.4, 2.43, 33.82], [0.71, 0.34, 32.5], [1.41, 2.42, 31.18], [0.71, 0.32, 29.83], [1.42, 2.43, 28.59], [0.87, 0.4, 27.24], [4.88, 5.91, 37.74], [5.57, 1.03, 36.39], [4.88, 5.91, 35.14], [5.57, 1.03, 33.82], [4.88, 5.91, 32.5], [5.57, 1.04, 31.18], [4.91, 5.88, 29.88], [5.56, 1.03, 28.59], [4.8, 5.89, 27.32]], "largest_force_eV_per_A": 0.056}, "run_times": ["structure search with the learned potential PET-MAD and D3 (117 atoms): 280 s on 16 vCPUs (AMD EPYC).", "r²SCAN+rVV10 potentials and edges of a bulk crystal in our DFT code (12 atoms): 5 s on 16 vCPUs (AMD EPYC).", "HSE06 band edges of a bulk crystal in our DFT code (12 atoms): 8 s on 16 vCPUs (AMD EPYC).", "r²SCAN+rVV10 relaxation of a slab in our DFT code, 4 runs (45 to 117 atoms): 24 to 338 s each on 16 vCPUs (AMD EPYC, Intel Xeon).", "r²SCAN+rVV10 single point of a slab in our DFT code, 3 runs (45 to 117 atoms): 18 to 189 s each on 16 vCPUs (AMD EPYC)."]}